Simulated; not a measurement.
{"formula": "Cd2SiAs4", "space_group": "Pnma", "property": "effective masses", "method": {"name": "r²SCAN without spin–orbit coupling or phonons, as the bare bands' conductivity masses, averaged over each edge's carriers at 300 K", "program": "The DFT code and BoltzTraP2 26.3.1", "known_error": "In our tests against HSE06 with spin–orbit coupling, r²SCAN's mean masses were 8% off for the electrons of 12 semiconductors and 13% off for the holes of nine, which were mostly too light."}, "notes": ["A carrier's mass is the harmonic mean over directions.", "The distance to the next band is the least at one k-point, among the states within 0.1 eV of the edge.", "Coordinates of k are in the reciprocal axes of the conventional cell."], "values": {"electron_mass_mₑ": 0.33, "electron_masses_by_direction_mₑ": {"along b": 0.2, "along c": 0.43, "along a": 0.57}, "electron_density_of_states_mass_mₑ": 1.1, "effective_density_of_conduction_states_at_300_K_per_cm3": 2.8e+19, "conduction_bottom_at": "near k = (0.29, 0, 0.47)", "distance_to_the_next_conduction_band_eV": 0.0, "hole_mass_mₑ": 0.39, "hole_masses_by_direction_mₑ": {"along c": 0.25, "along b": 0.42, "along a": 0.8}, "hole_density_of_states_mass_mₑ": 0.46, "effective_density_of_valence_states_at_300_K_per_cm3": 7.8e+18, "valence_top_at": "Γ", "distance_to_the_next_valence_band_eV": 0.35}, "structure": {"cell": {"a": 7.279, "b": 7.362, "c": 12.652}, "sites": [["Cd", "8d", 0.0986, 0.0158, 0.13], ["Si", "4c", 0.4187, 0.25, 0.9195], ["As", "4c", 0.1049, 0.25, 0.9625], ["As", "4c", 0.1099, 0.25, 0.4264], ["As", "8d", 0.0389, -0.005, 0.673]], "relaxed_in": "r²SCAN", "starting_structure": "a guess, made by putting other elements into another crystal's structure, and relaxing or resizing it with learned potentials"}, "ground_state": {"method": "r²SCAN", "program": "dft", "energy_above_hull_meV_per_atom": 6, "magnetic_order": "none"}, "notes_on_the_results": {"notes": ["The remaining notes are on the crystal's structure and ground state.", "At its size, the gap in r²SCAN is typically 20 to 40% too narrow, by our tests, and can be under half the real one."]}, "run_times": {"this_property": ["r²SCAN single point with band energies, 6 runs (28 atoms, 36 k-points): from 26 s (bands at 24 k-points) to 1.8 min (bands at 320 k-points) on 16 vCPUs (AMD EPYC), summing to 7.4 min.", "r²SCAN single point with band energies (28 atoms, 36 k-points, bands at 1 k-point): 64 s on 4 vCPUs (AMD EPYC).", "BoltzTraP2, band interpolation and Boltzmann transport (28 atoms, 7 bands, 594 irreducible k-points): 12 s on 4 vCPUs (AMD EPYC).", "Together these used 2.1 vCPU-hours."]}}